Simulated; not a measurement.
{"title": "Ordered monolayers of R–SiMe₂(NMe₂) (R = 1H,1H,2H,2H-perfluorodecyl) on hydroxylated monoclinic ZrO₂(-111), with 4.5 bridging OH per nm²", "method": "Plane-wave PAW DFT in VASP 6.6.1, at 0 K with no vibrations. rev-vdW-DF2 relaxed the structures, and r²SCAN+rVV10, optB88-vdW and BEEF-vdW are single points on those. The three vdW-DFs use VASP's recommended PAW datasets at 500 eV, and r²SCAN+rVV10 harder ones at 600 eV. The single points have real-space projectors, a dipole correction and on a metal a finer mesh of k-points than the relaxations. Smearing is Gaussian, of 0.15 eV on a metal and otherwise 0.03, and energies are extrapolated to none. At each density, rigid molecules with extended chains were packed from random starts, the learned potential PET-MAD-S with D3 relaxed and varied the best of those, and DFT relaxed the lowest few. The free molecule is the lowest of up to four conformers, with its chain extended.", "known_errors": "This kind of calculation missed our marks against measured monolayers, each of which was compared at its measured density, or else at the one with the lowest energy per molecule. For 33 layers the change of work function was off by 0.5 to 0.6 eV (69 to 87%, by the functional), mostly too negative, which is about as poor as guessing one value. Only 8 of those were measured from a clean face, and there rev-vdW-DF2 was off by 0.4 eV (56%). The tilts of 22 were off by 23° (109%), mostly too large. The thicknesses of 13 were off by 18%, and the densities of 18 by 19%, both mostly too small. The energies are unchecked. A second, harder search of 55 random layers found a packing over 0.1 eV lower for 3 of them, by up to 0.3 eV (16%). It moved their changes of work function, which depend strongly on the packing, by about 0.14 eV (12%) on average, and by up to 1.6 eV. Finer k-points moved 16 layers' energies by at most 0.02 eV (0.3% on average). The layer is a perfect crystal with at most three molecules in its cell, on a flat face. So small a cell can space the heads unevenly, which overstates a layer's crowding. A real layer has disordered chains, domains and pinholes, and may rebuild the face, as thiolates do on Cu, Ag and Au by binding adatoms. The search started from the stated form of the head, with acidic protons free to move, so another form may be lower. No barrier to forming the layer, or to its falling apart, was calculated. The energies leave out the entropy that a gas loses on binding, and any solvent, so they don't by themselves say which density forms. ", "face": {"name": "hydroxylated monoclinic ZrO₂(-111), with 4.5 bridging OH per nm²", "made": "The slab was cut from the bulk crystal, with 3 trilayers, of which the lowest is held. Water was split on it, at places that were sought with the learned potential PET-MAD and ranked in r²SCAN+rVV10. Its back has the same ending, which is held too. It keeps the lattice constants of r²SCAN+rVV10, and was relaxed again in each layer's own cell.", "caveat": "Every OH bridges two Zr, whereas half of those on the like face of HfO₂ are terminal, so the two differ in their sites as well as their cation."}, "molecule": {"formula": "C₁₄H₁₆F₁₇NSi", "smiles": "CN(C)[Si](C)(C)CCC(F)(F)C(F)(F)C(F)(F)C(F)(F)C(F)(F)C(F)(F)C(F)(F)C(F)(F)F", "R": "1H,1H,2H,2H-perfluorodecyl"}, "equation": "O–H* + R–SiMe₂(NMe₂) → O–SiMe₂R* + HNMe₂", "notation": "* marks what is on the face, and a negative energy is downhill from the clean face and the gas. A tilt is from the face's normal, and the thickness runs from the clean face's highest atom to each molecule's highest, both other than H, and is averaged over the cell's molecules. The change of work function is that of the vacuum level over the face, against that under the slab. It leaves out band bending.", "layers": [{"molecules_per_nm²": 2.25, "area_per_molecule_Å²": 44.3, "molecules_in_the_cell": 1, "k_points": "3×3", "energy_of_the_equation_per_molecule_eV": {"rev-vdW-DF2": -1.46, "r²SCAN+rVV10": -1.69, "optB88-vdW": -2.0, "BEEF-vdW": -1.6}, "energy_per_area_in_rev-vdW-DF2_eV_per_nm²": -3.3, "change_of_work_function_eV": {"rev-vdW-DF2": 0.34, "r²SCAN+rVV10": 0.37, "optB88-vdW": 0.34, "BEEF-vdW": 0.37}, "tilt_of_each_tail_degrees": [50], "thickness_Å": 11.3, "gauche_bonds_within_the_cell's_tails": 0, "each_molecule's_bonds_to_the_face_Å": ["Si–O 1.65"], "packings_relaxed_with_the_potential": 74, "DFT's_other_packings_above_it_eV_per_molecule": [0.0, 0.05]}], "structure_of_one_layer": {"molecules_per_nm²": 2.25, "cell_Å": [[6.32, 3.705, 0.0], [-5.65, 3.705, 0.0], [0.0, 0.0, 48.0]], "atoms_Å": ["O -0.31 2.76 1.40 held", "H 0.14 2.00 1.00 held", "O -4.02 3.33 1.66 held", "H 1.79 6.41 1.13 held", "O 5.01 4.13 2.31 held", "O 2.50 4.40 2.56 held", "O -1.50 4.38 2.63 held", "Zr -2.29 2.35 2.65 held", "Zr 3.74 2.63 3.04 held", "Zr 0.57 3.81 3.10 held", "O 1.75 2.01 3.18 held", "Zr 0.50 0.40 3.40 held", "O 0.24 5.85 3.74 held", "O -0.66 2.23 4.03 held", "O -3.40 3.07 4.24 held", "O 3.80 3.04 4.99", "O 1.04 3.89 5.32", "O 0.24 0.32 5.55", "Zr -0.10 5.74 5.86", "O -1.41 4.17 5.99", "Zr -0.27 2.34 6.17", "Zr -3.36 3.56 6.28", "O -2.21 1.73 6.48", "Zr 2.77 3.86 6.60", "O 1.79 1.88 6.91", "O 1.65 5.70 7.10", "O 4.50 2.84 7.47", "O -0.17 2.95 8.19", "O -2.95 3.68 8.44", "O 2.47 3.79 8.74", "Zr 1.56 1.78 9.09", "O 0.21 0.24 9.03", "Zr 2.10 5.83 9.34", "Zr 4.59 3.34 9.41", "Zr -1.26 3.61 9.75", "O -2.12 1.61 9.91", "O 0.19 5.27 9.89", "O -2.30 5.48 10.17", "O 0.42 2.61 10.77", "H 0.90 2.99 11.52", "O -3.80 3.18 11.07", "Si -4.28 3.29 12.64", "C -3.01 4.36 13.52", "C -6.07 3.86 12.75", "C -4.27 1.55 13.41", "C -5.10 1.46 14.71", "C -5.28 0.03 15.16", "F -4.07 -0.54 15.47", "F -5.85 -0.73 14.14", "C -6.22 -0.15 16.40", "F -7.34 0.61 16.22", "F -5.56 0.32 17.51", "C -6.68 -1.63 16.66", "F -7.74 -1.90 15.84", "F -5.66 -2.49 16.35", "C -7.11 -1.90 18.14", "F -7.85 -0.85 18.59", "F -5.99 -2.03 18.91", "C -7.98 -3.20 18.29", "F -9.26 -2.91 17.92", "F -7.48 -4.17 17.46", "C -8.00 -3.78 19.75", "F -8.09 -2.74 20.64", "F -6.83 -4.44 19.97", "C -9.20 -4.75 20.00", "F -10.33 -4.01 20.21", "F -9.38 -5.54 18.90", "C -9.03 -5.70 21.24", "F -10.19 -6.35 21.45", "F -8.72 -4.98 22.34", "F -8.06 -6.61 21.02", "H -2.96 5.37 13.09", "H -2.02 3.88 13.38", "H -3.18 4.45 14.60", "H -6.73 3.03 12.41", "H -6.25 4.74 12.11", "H -6.38 4.12 13.77", "H -3.25 1.18 13.57", "H -4.73 0.90 12.65", "H -6.10 1.89 14.57", "H -4.61 2.01 15.53"]}, "run_times": ["rev-vdW-DF2 relaxation of a molecule in VASP, with the learned potential PET-MAD-S choosing the steps, 4 runs (49 atoms): 867 to 4,683 s each on 32 vCPUs (AMD EPYC).", "single points of a molecule in VASP, in rev-vdW-DF2, optB88-vdW, BEEF-vdW (49 atoms): 1,238 s on 32 vCPUs (AMD EPYC).", "single points of a molecule in VASP, in r²SCAN+rVV10 (49 atoms): 1,118 s on 32 vCPUs (AMD EPYC).", "rev-vdW-DF2 relaxation of a molecule in VASP, with the learned potential PET-MAD-S choosing the steps (10 atoms): 458 s on 8 vCPUs (AMD EPYC).", "single points of a molecule in VASP, in rev-vdW-DF2, optB88-vdW, BEEF-vdW (10 atoms): 708 s on 8 vCPUs (AMD EPYC).", "single points of a molecule in VASP, in r²SCAN+rVV10 (10 atoms): 599 s on 8 vCPUs (AMD EPYC).", "search over packings with the learned potential PET-MAD-S and D3 (81 atoms): 579 s on 16 vCPUs (AMD EPYC).", "rev-vdW-DF2 relaxation in VASP, with the learned potential PET-MAD-S choosing the steps, 3 runs (81 atoms): 1,016 to 1,118 s each on 32 vCPUs (AMD EPYC, Intel Xeon).", "rev-vdW-DF2 relaxation in VASP, with the learned potential PET-MAD-S choosing the steps, 2 runs (42 atoms): 925 to 1,004 s each on 16 vCPUs (AMD EPYC).", "single points in VASP, in rev-vdW-DF2, optB88-vdW, BEEF-vdW (81 atoms): 868 s on 32 vCPUs (AMD EPYC).", "single points in VASP, in r²SCAN+rVV10, 2 runs (42 to 81 atoms): 700 to 1,201 s each on 32 vCPUs (AMD EPYC, Intel Xeon).", "single points in VASP, in rev-vdW-DF2, with spin (81 atoms): 880 s on 32 vCPUs (Intel Xeon).", "single points in VASP, in rev-vdW-DF2, optB88-vdW, BEEF-vdW (42 atoms): 961 s on 16 vCPUs (AMD EPYC)."]}